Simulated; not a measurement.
{"series": "Selective deposition: each precursor on a layer of aniline on bare amorphous HfO₂", "what_changes": "the precursor", "about": "These values are gathered from the members' own records, and the series may have further members that aren't given here. A pair of members is compared in the methods that have both. The methods disagree on it if two put it in opposite orders, each by more than any stated margin, and it's otherwise too close to tell if one is within that margin. Signs are counted likewise. A percentage is null where the mean size is within the margin. Agreement between methods doesn't show that they're right.", "quantities": [{"quantity": "the whole precursor's adsorption energy on the full layer, in eV", "methods_and_checks": ["Plane-wave PAW DFT on slabs in the DFT code. Learned potentials proposed the structures, r²SCAN+rVV10 converged them, and any other method is a single point on those. Energies have no zero-point terms. Each member has the fastest of its searched reactions, by transition-state theory at 250 °C and 10 Pa, so the sort can change along the series. A product can fall back until its by-product leaves, or until a further step uses it up, which is assumed to take a second. An H atom that splits off an arriving molecule on a metal is assumed not to return. The layer is one packing in a small periodic cell, on an ideal slab, and a missing molecule repeats in every cell. A real layer has a range of gaps, and boundaries and dirt, and can spread aside to make room. A co-reactant can also change it, as by hydrolysing a silane's remaining ligands. So these numbers don't say whether a real film grows. No barrier in a layer has been checked against a measurement. Forty cases on layers were searched again, from another seed and with twice the effort. In r²SCAN+rVV10, 76 bound states moved by 0.06 eV on average (5% of the binding), and three were lower by 0.2 to 0.9 eV. 126 reactions' tops moved by 0.15 eV (13% of their mean distance from the gas's level): 12 were lower by 0.2 to 1.3 eV, and 14 higher by 0.2 to 1.0. So the fastest rate at 250 °C moved over a hundredfold on 17 of 75 faces. Both searches share their potentials and their rules for sites, and can miss the same path. These are calculated steps on ideal slabs, and no forecast of whether or where a film grows, even where the methods agree. A rule that we built on such steps called 22 of 50 published cases of selective deposition rightly (44%), where always saying “no selectivity” gets 25."], "members": [{"member": "Hf(NMe₂)₄ [tetrakis(dimethylamido)hafnium]", "r²SCAN+rVV10": -1.8, "rev-vdW-DF2": -1.42, "optB88-vdW": -1.85, "HSE06-D3(BJ)": -1.88, "ωB97M-V": -1.96}, {"member": "HfCl₄ [hafnium tetrachloride]", "r²SCAN+rVV10": -2.36, "rev-vdW-DF2": -1.88, "optB88-vdW": -2.19, "HSE06-D3(BJ)": -2.65, "ωB97M-V": -2.75}, {"member": "MoCl₅ [molybdenum pentachloride]", "r²SCAN+rVV10": -2.6, "rev-vdW-DF2": -2.2, "optB88-vdW": -2.48, "HSE06-D3(BJ)": -2.78}, {"member": "MoO₂Cl₂ [dichlorodioxomolybdenum]", "r²SCAN+rVV10": -1.64, "rev-vdW-DF2": -1.32, "optB88-vdW": -1.52, "HSE06-D3(BJ)": -1.83}, {"member": "Ru(EtCp)₂ [bis(ethylcyclopentadienyl)ruthenium]", "r²SCAN+rVV10": -1.03, "rev-vdW-DF2": -0.83, "optB88-vdW": -1.21, "HSE06-D3(BJ)": -1.19, "ωB97M-V": -1.18}, {"member": "Ru(tmm)(CO)₃ [tricarbonyl(trimethylenemethane)ruthenium]", "r²SCAN+rVV10": -0.77, "rev-vdW-DF2": -0.64, "optB88-vdW": -0.93, "HSE06-D3(BJ)": -0.9, "ωB97M-V": -0.83}], "agreement": {"margin": 0.1, "all methods": {"on_each_member's_sign": {"agree": 6, "disagree": 0}, "on_each_pair's_order": {"agree": 14, "disagree": 0, "too_close_to_tell": 1}}, "rev-vdW-DF2 against r²SCAN+rVV10": {"on_each_member's_sign": {"agree": 6, "disagree": 0}, "on_each_pair's_order": {"agree": 14, "disagree": 0, "too_close_to_tell": 1}, "mean_difference": 0.318, "mean_absolute_difference_as_percent_of_the_mean_size": 18.7, "mean_absolute_difference_in_changes_between_members_as_percent_of_their_mean_size": 18.1}, "optB88-vdW against r²SCAN+rVV10": {"on_each_member's_sign": {"agree": 6, "disagree": 0}, "on_each_pair's_order": {"agree": 15, "disagree": 0}, "mean_difference": 0.00333, "mean_absolute_difference_as_percent_of_the_mean_size": 7.8, "mean_absolute_difference_in_changes_between_members_as_percent_of_their_mean_size": 20.8}, "HSE06-D3(BJ) against r²SCAN+rVV10": {"on_each_member's_sign": {"agree": 6, "disagree": 0}, "on_each_pair's_order": {"agree": 14, "disagree": 0, "too_close_to_tell": 1}, "mean_difference": -0.172, "mean_absolute_difference_as_percent_of_the_mean_size": 10.1, "mean_absolute_difference_in_changes_between_members_as_percent_of_their_mean_size": 9.4}, "ωB97M-V against r²SCAN+rVV10": {"on_each_member's_sign": {"agree": 4, "disagree": 0}, "on_each_pair's_order": {"agree": 6, "disagree": 0}, "mean_difference": -0.19, "mean_absolute_difference_as_percent_of_the_mean_size": 12.8, "mean_absolute_difference_in_changes_between_members_as_percent_of_their_mean_size": 18.1}}}, {"quantity": "the energy of the fastest reaction's top on the full layer, from the reactants, in eV", "methods_and_checks": ["Plane-wave PAW DFT on slabs in the DFT code. Learned potentials proposed the structures, r²SCAN+rVV10 converged them, and any other method is a single point on those. Energies have no zero-point terms. Each member has the fastest of its searched reactions, by transition-state theory at 250 °C and 10 Pa, so the sort can change along the series. A product can fall back until its by-product leaves, or until a further step uses it up, which is assumed to take a second. An H atom that splits off an arriving molecule on a metal is assumed not to return. The layer is one packing in a small periodic cell, on an ideal slab, and a missing molecule repeats in every cell. A real layer has a range of gaps, and boundaries and dirt, and can spread aside to make room. A co-reactant can also change it, as by hydrolysing a silane's remaining ligands. So these numbers don't say whether a real film grows. No barrier in a layer has been checked against a measurement. Forty cases on layers were searched again, from another seed and with twice the effort. In r²SCAN+rVV10, 76 bound states moved by 0.06 eV on average (5% of the binding), and three were lower by 0.2 to 0.9 eV. 126 reactions' tops moved by 0.15 eV (13% of their mean distance from the gas's level): 12 were lower by 0.2 to 1.3 eV, and 14 higher by 0.2 to 1.0. So the fastest rate at 250 °C moved over a hundredfold on 17 of 75 faces. Both searches share their potentials and their rules for sites, and can miss the same path. These are calculated steps on ideal slabs, and no forecast of whether or where a film grows, even where the methods agree. A rule that we built on such steps called 22 of 50 published cases of selective deposition rightly (44%), where always saying “no selectivity” gets 25."], "members": [{"member": "Hf(NMe₂)₄ [tetrakis(dimethylamido)hafnium]", "note": "[C₆H₅N]H* + Hf(NMe₂)₄ → [C₆H₅N]Hf(NMe₂)₃* + HNMe₂, where the inhibitor's group is in square brackets. Somewhere on its path other bonds changed too, or an inhibitor was pushed up.", "r²SCAN+rVV10": 0.23, "rev-vdW-DF2": 0.55, "optB88-vdW": 0.16, "HSE06-D3(BJ)": 0.18, "ωB97M-V": 0.23}, {"member": "HfCl₄ [hafnium tetrachloride]", "note": "[C₆H₇N]* + HfCl₄ → [C₆H₇N]·HfCl₄*, where the inhibitor's group is in square brackets. Somewhere on its path other bonds changed too, or an inhibitor was pushed up.", "r²SCAN+rVV10": -0.94, "rev-vdW-DF2": -0.67, "optB88-vdW": -0.88, "HSE06-D3(BJ)": -1.18, "ωB97M-V": -0.98}, {"member": "MoCl₅ [molybdenum pentachloride]", "note": "[C₆H₇N]* + MoCl₅ → [C₆H₇N]·MoCl₅, where the inhibitor's group is in square brackets. Somewhere on its path other bonds changed too, or an inhibitor was pushed up.", "r²SCAN+rVV10": -1.12, "rev-vdW-DF2": -0.59, "optB88-vdW": -0.88, "HSE06-D3(BJ)": -1.3}, {"member": "MoO₂Cl₂ [dichlorodioxomolybdenum]", "note": "[C₆H₆N]* + MoO₂Cl₂ → Cl* + [C₆H₆N]MoO₂Cl, where the inhibitor's group is in square brackets. Its top is a constrained structure, and no saddle.", "r²SCAN+rVV10": -0.43, "rev-vdW-DF2": -0.29, "optB88-vdW": -0.49, "HSE06-D3(BJ)": -0.53}, {"member": "Ru(EtCp)₂ [bis(ethylcyclopentadienyl)ruthenium]", "note": "[C₆H₅N]H* + Ru(EtCp)₂ → [C₆H₅N]Ru(EtCp)* + EtCpH, where the inhibitor's group is in square brackets. Somewhere on its path other bonds changed too, or an inhibitor was pushed up.", "r²SCAN+rVV10": 2.32, "rev-vdW-DF2": 2.44, "optB88-vdW": 2.02, "HSE06-D3(BJ)": 2.38, "ωB97M-V": 2.76}, {"member": "Ru(tmm)(CO)₃ [tricarbonyl(trimethylenemethane)ruthenium]", "note": "Ru(tmm)(CO)₃ → Ru(tmm)(CO)₂* + CO.", "r²SCAN+rVV10": 1.17, "rev-vdW-DF2": 1.36, "optB88-vdW": 0.96, "HSE06-D3(BJ)": 1.13, "ωB97M-V": 1.0}], "agreement": {"margin": 0.1, "all methods": {"on_each_member's_sign": {"agree": 6, "disagree": 0}, "on_each_pair's_order": {"agree": 14, "disagree": 0, "too_close_to_tell": 1}}, "rev-vdW-DF2 against r²SCAN+rVV10": {"on_each_member's_sign": {"agree": 6, "disagree": 0}, "on_each_pair's_order": {"agree": 14, "disagree": 0, "too_close_to_tell": 1}, "mean_difference": 0.262, "mean_absolute_difference_as_percent_of_the_mean_size": 25.3, "mean_absolute_difference_in_changes_between_members_as_percent_of_their_mean_size": 11.0}, "optB88-vdW against r²SCAN+rVV10": {"on_each_member's_sign": {"agree": 6, "disagree": 0}, "on_each_pair's_order": {"agree": 14, "disagree": 0, "too_close_to_tell": 1}, "mean_difference": -0.0567, "mean_absolute_difference_as_percent_of_the_mean_size": 15.1, "mean_absolute_difference_in_changes_between_members_as_percent_of_their_mean_size": 14.6}, "HSE06-D3(BJ) against r²SCAN+rVV10": {"on_each_member's_sign": {"agree": 6, "disagree": 0}, "on_each_pair's_order": {"agree": 15, "disagree": 0}, "mean_difference": -0.0917, "mean_absolute_difference_as_percent_of_the_mean_size": 10.8, "mean_absolute_difference_in_changes_between_members_as_percent_of_their_mean_size": 8.1}, "ωB97M-V against r²SCAN+rVV10": {"on_each_member's_sign": {"agree": 4, "disagree": 0}, "on_each_pair's_order": {"agree": 6, "disagree": 0}, "mean_difference": 0.0575, "mean_absolute_difference_as_percent_of_the_mean_size": 13.9, "mean_absolute_difference_in_changes_between_members_as_percent_of_their_mean_size": 17.4}}}, {"quantity": "the whole precursor's adsorption energy on the layer with one molecule missing, in eV", "methods_and_checks": ["Plane-wave PAW DFT on slabs in the DFT code. Learned potentials proposed the structures, r²SCAN+rVV10 converged them, and any other method is a single point on those. Energies have no zero-point terms. Each member has the fastest of its searched reactions, by transition-state theory at 250 °C and 10 Pa, so the sort can change along the series. A product can fall back until its by-product leaves, or until a further step uses it up, which is assumed to take a second. An H atom that splits off an arriving molecule on a metal is assumed not to return. The layer is one packing in a small periodic cell, on an ideal slab, and a missing molecule repeats in every cell. A real layer has a range of gaps, and boundaries and dirt, and can spread aside to make room. A co-reactant can also change it, as by hydrolysing a silane's remaining ligands. So these numbers don't say whether a real film grows. No barrier in a layer has been checked against a measurement. Forty cases on layers were searched again, from another seed and with twice the effort. In r²SCAN+rVV10, 76 bound states moved by 0.06 eV on average (5% of the binding), and three were lower by 0.2 to 0.9 eV. 126 reactions' tops moved by 0.15 eV (13% of their mean distance from the gas's level): 12 were lower by 0.2 to 1.3 eV, and 14 higher by 0.2 to 1.0. So the fastest rate at 250 °C moved over a hundredfold on 17 of 75 faces. Both searches share their potentials and their rules for sites, and can miss the same path. These are calculated steps on ideal slabs, and no forecast of whether or where a film grows, even where the methods agree. A rule that we built on such steps called 22 of 50 published cases of selective deposition rightly (44%), where always saying “no selectivity” gets 25."], "members": [{"member": "Hf(NMe₂)₄ [tetrakis(dimethylamido)hafnium]", "r²SCAN+rVV10": -3.23, "rev-vdW-DF2": -2.56, "optB88-vdW": -2.99, "HSE06-D3(BJ)": -3.33, "ωB97M-V": -3.47}, {"member": "HfCl₄ [hafnium tetrachloride]", "r²SCAN+rVV10": -3.1, "rev-vdW-DF2": -2.56, "optB88-vdW": -2.81, "HSE06-D3(BJ)": -3.3, "ωB97M-V": -3.42}, {"member": "MoCl₅ [molybdenum pentachloride]", "r²SCAN+rVV10": -3.32, "rev-vdW-DF2": -2.51, "optB88-vdW": -2.84, "HSE06-D3(BJ)": -3.72}, {"member": "MoO₂Cl₂ [dichlorodioxomolybdenum]", "r²SCAN+rVV10": -2.24, "rev-vdW-DF2": -1.71, "optB88-vdW": -1.92, "HSE06-D3(BJ)": -2.62}, {"member": "Ru(EtCp)₂ [bis(ethylcyclopentadienyl)ruthenium]", "r²SCAN+rVV10": -1.42, "rev-vdW-DF2": -1.2, "optB88-vdW": -1.51, "HSE06-D3(BJ)": -1.6, "ωB97M-V": -1.5}, {"member": "Ru(tmm)(CO)₃ [tricarbonyl(trimethylenemethane)ruthenium]", "r²SCAN+rVV10": -1.12, "rev-vdW-DF2": -0.85, "optB88-vdW": -1.11, "HSE06-D3(BJ)": -1.14, "ωB97M-V": -1.13}], "agreement": {"margin": 0.1, "all methods": {"on_each_member's_sign": {"agree": 6, "disagree": 0}, "on_each_pair's_order": {"agree": 12, "disagree": 1, "too_close_to_tell": 2}}, "rev-vdW-DF2 against r²SCAN+rVV10": {"on_each_member's_sign": {"agree": 6, "disagree": 0}, "on_each_pair's_order": {"agree": 12, "disagree": 0, "too_close_to_tell": 3}, "mean_difference": 0.507, "mean_absolute_difference_as_percent_of_the_mean_size": 21.1, "mean_absolute_difference_in_changes_between_members_as_percent_of_their_mean_size": 24.1}, "optB88-vdW against r²SCAN+rVV10": {"on_each_member's_sign": {"agree": 6, "disagree": 0}, "on_each_pair's_order": {"agree": 13, "disagree": 0, "too_close_to_tell": 2}, "mean_difference": 0.208, "mean_absolute_difference_as_percent_of_the_mean_size": 9.9, "mean_absolute_difference_in_changes_between_members_as_percent_of_their_mean_size": 22.2}, "HSE06-D3(BJ) against r²SCAN+rVV10": {"on_each_member's_sign": {"agree": 6, "disagree": 0}, "on_each_pair's_order": {"agree": 13, "disagree": 0, "too_close_to_tell": 2}, "mean_difference": -0.213, "mean_absolute_difference_as_percent_of_the_mean_size": 8.9, "mean_absolute_difference_in_changes_between_members_as_percent_of_their_mean_size": 16.0}, "ωB97M-V against r²SCAN+rVV10": {"on_each_member's_sign": {"agree": 4, "disagree": 0}, "on_each_pair's_order": {"agree": 5, "disagree": 0, "too_close_to_tell": 1}, "mean_difference": -0.162, "mean_absolute_difference_as_percent_of_the_mean_size": 7.3, "mean_absolute_difference_in_changes_between_members_as_percent_of_their_mean_size": 13.6}}}, {"quantity": "the energy of the fastest reaction's top on the layer with one molecule missing, from the reactants, in eV", "methods_and_checks": ["Plane-wave PAW DFT on slabs in the DFT code. Learned potentials proposed the structures, r²SCAN+rVV10 converged them, and any other method is a single point on those. Energies have no zero-point terms. Each member has the fastest of its searched reactions, by transition-state theory at 250 °C and 10 Pa, so the sort can change along the series. A product can fall back until its by-product leaves, or until a further step uses it up, which is assumed to take a second. An H atom that splits off an arriving molecule on a metal is assumed not to return. The layer is one packing in a small periodic cell, on an ideal slab, and a missing molecule repeats in every cell. A real layer has a range of gaps, and boundaries and dirt, and can spread aside to make room. A co-reactant can also change it, as by hydrolysing a silane's remaining ligands. So these numbers don't say whether a real film grows. No barrier in a layer has been checked against a measurement. Forty cases on layers were searched again, from another seed and with twice the effort. In r²SCAN+rVV10, 76 bound states moved by 0.06 eV on average (5% of the binding), and three were lower by 0.2 to 0.9 eV. 126 reactions' tops moved by 0.15 eV (13% of their mean distance from the gas's level): 12 were lower by 0.2 to 1.3 eV, and 14 higher by 0.2 to 1.0. So the fastest rate at 250 °C moved over a hundredfold on 17 of 75 faces. Both searches share their potentials and their rules for sites, and can miss the same path. These are calculated steps on ideal slabs, and no forecast of whether or where a film grows, even where the methods agree. A rule that we built on such steps called 22 of 50 published cases of selective deposition rightly (44%), where always saying “no selectivity” gets 25."], "members": [{"member": "Hf(NMe₂)₄ [tetrakis(dimethylamido)hafnium]", "note": "Hf(NMe₂)₄ → Hf(NMe₂)₃* + NMe₂*, where the product has changes beyond this equation (1 N–H bond formed with the surface's H). Its top is a constrained structure, and no saddle. Somewhere on its path other bonds changed too, or an inhibitor was pushed up.", "r²SCAN+rVV10": -2.22, "rev-vdW-DF2": -1.71, "optB88-vdW": -2.13, "HSE06-D3(BJ)": -2.31, "ωB97M-V": -2.41}, {"member": "HfCl₄ [hafnium tetrachloride]", "note": "[C₆H₅N]H* + HfCl₄ → [C₆H₅N]HfCl₃* + HCl, where the inhibitor's group is in square brackets. Its top is a constrained structure, and no saddle. The path was still rising at its top, so the true one may be higher, unless that rise was only the springs' strain.", "r²SCAN+rVV10": -1.22, "rev-vdW-DF2": -0.81, "optB88-vdW": -1.01, "HSE06-D3(BJ)": -1.34, "ωB97M-V": -1.33}, {"member": "MoCl₅ [molybdenum pentachloride]", "note": "[C₆H₅N]H* + MoCl₅ → [C₆H₅N]MoCl₄* + HCl, where the inhibitor's group is in square brackets. It's taken to have no barrier, which DFT didn't test. Somewhere on its path other bonds changed too, or an inhibitor was pushed up."}, {"member": "MoO₂Cl₂ [dichlorodioxomolybdenum]", "note": "MoO₂Cl₂ → MoO₂Cl* + Cl*. It's taken to have no barrier, which DFT didn't test. Somewhere on its path other bonds changed too, or an inhibitor was pushed up."}, {"member": "Ru(EtCp)₂ [bis(ethylcyclopentadienyl)ruthenium]", "note": "[C₆H₅N]H* + Ru(EtCp)₂ → [C₆H₅N]Ru(EtCp)* + EtCpH, where the inhibitor's group is in square brackets.", "r²SCAN+rVV10": 1.33, "rev-vdW-DF2": 1.56, "optB88-vdW": 1.15, "HSE06-D3(BJ)": 1.48, "ωB97M-V": 1.65}, {"member": "Ru(tmm)(CO)₃ [tricarbonyl(trimethylenemethane)ruthenium]", "note": "Ru(tmm)(CO)₃ → Ru(tmm)(CO)₂* + CO.", "r²SCAN+rVV10": 0.3, "rev-vdW-DF2": 0.61, "optB88-vdW": 0.25, "HSE06-D3(BJ)": 0.18, "ωB97M-V": -0.01}], "agreement": {"margin": 0.1, "all methods": {"on_each_member's_sign": {"agree": 3, "disagree": 0, "too_close_to_tell": 1}, "on_each_pair's_order": {"agree": 6, "disagree": 0}}, "rev-vdW-DF2 against r²SCAN+rVV10": {"on_each_member's_sign": {"agree": 4, "disagree": 0}, "on_each_pair's_order": {"agree": 6, "disagree": 0}, "mean_difference": 0.365, "mean_absolute_difference_as_percent_of_the_mean_size": 28.8, "mean_absolute_difference_in_changes_between_members_as_percent_of_their_mean_size": 7.7}, "optB88-vdW against r²SCAN+rVV10": {"on_each_member's_sign": {"agree": 4, "disagree": 0}, "on_each_pair's_order": {"agree": 6, "disagree": 0}, "mean_difference": 0.0175, "mean_absolute_difference_as_percent_of_the_mean_size": 10.5, "mean_absolute_difference_in_changes_between_members_as_percent_of_their_mean_size": 10.8}, "HSE06-D3(BJ) against r²SCAN+rVV10": {"on_each_member's_sign": {"agree": 4, "disagree": 0}, "on_each_pair's_order": {"agree": 6, "disagree": 0}, "mean_difference": -0.045, "mean_absolute_difference_as_percent_of_the_mean_size": 9.5, "mean_absolute_difference_in_changes_between_members_as_percent_of_their_mean_size": 6.9}, "ωB97M-V against r²SCAN+rVV10": {"on_each_member's_sign": {"agree": 3, "disagree": 0, "too_close_to_tell": 1}, "on_each_pair's_order": {"agree": 6, "disagree": 0}, "mean_difference": -0.0725, "mean_absolute_difference_as_percent_of_the_mean_size": 18.3, "mean_absolute_difference_in_changes_between_members_as_percent_of_their_mean_size": 16.2}}}]}